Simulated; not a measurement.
{"series": "Thermal ALD on NbSi₂(10-12) with SiH4", "what_changes": "the metal's precursor", "about": "These values are gathered from the members' own records, and the series may have further members that aren't given here. A pair of members is compared in the methods that have both. The methods disagree on it if two put it in opposite orders, each by more than any stated margin, and it's otherwise too close to tell if one is within that margin. Signs are counted likewise. A percentage is null where the mean size is within the margin. Agreement between methods doesn't show that they're right.", "quantities": [{"quantity": "the lowest temperature at which the film grows, limited or not, in K", "methods_and_checks": ["Our own mean-field simulations of thermal ALD on one face of the film, every 25 °C from 50 to 650 °C, with rate constants from plane-wave DFT: rev-vdW-DF2's structures and vibrations, and each functional's single points. The model has only the film's own surface and buries free carbon only where a quantity says so, so it can miss the decomposition that ends a real window. It assumes that by-products never return, so that an uphill cycle can run, that a dose of Si or B limits itself, and that just one layer of a compound film can react in a cycle, and mixes freely. It also assumes that H and a co-reactant's own species don't crowd the precursor's, though in DFT's layers they do. Many windows rest on that, so a note gives rev-vdW-DF2's value with shared crowding where it differs. Each cycle has its own list of steps, whose choice can change a carbon-bearing precursor's growth hundreds of times, and decide whether there is any. A full layer can jam, since a step's products need their whole size in it, which can give a false lack of growth. Growth can be very sensitive to those sizes: making one residue 7% smaller cut one cycle's a hundredfold, and giving fragments that differ only in H their own sizes, in place of one, moved some onsets by over 200 K, in several functionals alike. Growth counts as the film's where it's near its composition, the precursor doesn't go on depositing with its residues, and no one foreign solid stays favoured, with over one atom a nm² of its foreign elements on the face, through all the doses (in unlimited growth, the precursor's) of the last cycle, or of most of the last ones where they swing. One usually is after some dose, so a real film may be impure. Growth doesn't count as self-limited where a longer dose of the precursor, or of a co-reactant with Al or Zn, was found to raise the deposit steeply, to several layers. All four functionals put every checked deposition from a halide, a carbonyl or RuO4 too far uphill, by about half of its enthalpy's mean size, so a lack of growth, or etching, may be false even where they agree. This model missed our pass mark against published processes (70% of each outcome right, and temperatures within 50 K, better than guessing their median and 75% in order). So did an earlier version, whose cases guided its changes. It ran at its own doses, on flat faces, and is fitted to no case, but wasn't built blind to any. Growth counted, self-limited or not, at any temperature that the paper tried, unless one foreign solid stayed favoured. The figures are rev-vdW-DF2's. Its new cases are too few for a pass. Of 6 processes that grew the metal, it grew it in 3, but all of those are just old cases with one more dose. In 6 that grew an oxide or a nitride, it grew no metal, but nothing else either. For 7 precursors, its temperatures of decomposition were a mean 219 K from the published ones (42% of the absolute temperature; +162 K with its sign), or 120 K (23%; +40 K) if their carbon can become graphite, against 85 K for guessing their median. Many of the published ones are only upper bounds, and one is disputed. On the old cases, which are no test of the changes, it grew the metal in 19 of the 24 that did (RPBE in 4, and rev-vdW-DF2 in 2 if every adsorbate crowds every other), and wrongly in 3 of the 11 that didn't. It was off by 78 K (16%; +58 K) in 18 lowest reported temperatures of growth, against 47 K for guessing, and by 267 K (50%; +255 K) in 8 of decomposition, or 126 K (24%; +37 K) with graphite, against 86 K. Temperatures outside 50 to 650 °C count as those ends, and without graphite 9 of the 15 precursors didn't decompose below 650 °C. Most of the processes that grew the metal burn the ligands of Ru, Rh or Ir, and none confirms the model's growth from a chloride, or of a silicide or an aluminide. The model also missed our pass mark on published processes for Co, Cu, Ni, Pt, W and four nitrides, with no silicide or aluminide among them. They were listed beforehand, but the model was then changed after runs on closely related cycles, and a few weren't calculated. In rev-vdW-DF2 it grew the metal in 13 of 15 that did (7 if every adsorbate crowds every other, and 4 in RPBE), though two of those were only a Cu precursor's own decomposition. The count stayed at 13 until more of nitrogen's steps were added, which made it 14, but that came after these results had been seen, so the gain is no test. It grew the metal in just 2 of 12 more that had been set aside as poorer tests. It grew a conducting nitride in 2 of 10 that did, and only from 450 °C. Of 28 that gave an oxide, another nitride or nothing, it wrongly grew the conductor in 11 (4 with that crowding), and nothing in 14. With O₂ or O₃ as the only co-reactant, all 12 processes of Co, Cu, Ni and W really gave oxides, but it gave the metal in 7. It was off by a mean 122 K (23% of the absolute temperature; +89 K with its sign) in 11 lowest reported temperatures of growth, most of all on the nitrides, against 79 K for guessing their median. In 11 temperatures of decomposition, many only bounds and none on Cu or Ni, it was off by 264 K (51%; +264 K), or 135 K (26%; +84 K) with graphite, against 66 K. Those figures count as 650 °C the 2 that didn't grow below that, and the 7 that didn't decompose (1 with graphite)."], "members": [{"member": "Nb(CH3)3Cl2", "note": "None up to 923 K in rev-vdW-DF2, r²SCAN+rVV10, optB88-vdW and RPBE. With shared crowding, 398 K. The cycles already deposit from 398 K in rev-vdW-DF2 (solid SiC), 623 K in r²SCAN+rVV10 (solid SiC) and 348 K in optB88-vdW (solid SiC), and only the favouring of that solid keeps this from counting. How much of it would form wasn't calculated. Any metal from the precursor by itself grows at this compound face's rates, though it would soon cover the face, so such growth may be false. The precursor's carbon has no sink in the model's main runs, so any that stays shuts the face, and limits the growth by assumption. A lack of deposition by the precursor alone, or a window's upper end, is therefore no sign that it's stable. In the other limit, if its carbon can also become graphite with no barrier, which may be too easy, the precursor alone first goes on depositing at 300 °C in rev-vdW-DF2. Whether the film grows up to 400 °C in rev-vdW-DF2 is reversed if a metal atom can join or leave the film with one halogen, as at a kink. Near or below the simulated amounts of Si*, DFT's layers rebuild the face or react, so their saturation is unsure, and a real face may go on reacting."}, {"member": "Nb(CH3O)5", "note": "None up to 923 K in rev-vdW-DF2, r²SCAN+rVV10, optB88-vdW and RPBE. The cycles already deposit from 398 K in r²SCAN+rVV10 (solid SiO2), and only the favouring of that solid keeps this from counting. How much of it would form wasn't calculated. The precursor's carbon has no sink in the model's main runs, so any that stays shuts the face, and limits the growth by assumption. A lack of deposition by the precursor alone, or a window's upper end, is therefore no sign that it's stable. In the other limit, if its carbon can also become graphite with no barrier, which may be too easy, the precursor alone still stops up to 650 °C in rev-vdW-DF2. Other residues, or fragments that don't reach bare C, can still shut the face, so that is no sign of stability either. Near or below the simulated amounts of O* and Si*, DFT's layers rebuild the face or react, so their saturation is unsure, and a real face may go on reacting."}, {"member": "Nb(N(CH3)2)5", "note": "None up to 923 K in rev-vdW-DF2, r²SCAN+rVV10, optB88-vdW and RPBE. The cycles already deposit from 798 K in r²SCAN+rVV10 (solid SiC), and only the favouring of that solid keeps this from counting. How much of it would form wasn't calculated. Any metal from the precursor by itself grows at this compound face's rates, though it would soon cover the face, so such growth may be false. The precursor's carbon has no sink in the model's main runs, so any that stays shuts the face, and limits the growth by assumption. A lack of deposition by the precursor alone, or a window's upper end, is therefore no sign that it's stable. In the other limit, if its carbon can also become graphite with no barrier, which may be too easy, the precursor alone first goes on depositing at 475 °C in rev-vdW-DF2. Near or below the simulated amounts of N* and Si*, DFT's layers rebuild the face or react, so their saturation is unsure, and a real face may go on reacting."}, {"member": "NbBr5", "note": "None up to 923 K in r²SCAN+rVV10 and RPBE. With shared crowding, none. That rate is an upper bound, and the pressure can be several powers of ten off, so any etching, onset or end of growth there is unsure. Whether the film grows up to 400 °C in rev-vdW-DF2 is reversed if a metal atom can join or leave the film with one halogen, as at a kink. In rev-vdW-DF2 at 175 to 400 °C a dose converts or removes nearly all of the main solid in the one layer within reach, so with a deeper reach it might go on. Near or below the simulated amounts of Br* and Si*, DFT's layers rebuild the face or react, so their saturation is unsure, and a real face may go on reacting.", "rev-vdW-DF2": 348.0, "optB88-vdW": 348.0}, {"member": "NbCl5", "note": "None up to 923 K in rev-vdW-DF2 and r²SCAN+rVV10. That rate is an upper bound, and the pressure can be several powers of ten off, so any etching, onset or end of growth there is unsure. Whether the film grows up to 400 °C in rev-vdW-DF2 is reversed if a metal atom can join or leave the film with one halogen, as at a kink. In rev-vdW-DF2 at 200 to 400 °C a dose converts or removes nearly all of the main solid in the one layer within reach, so with a deeper reach it might go on. Near or below the simulated amounts of Cl* and Si*, DFT's layers rebuild the face or react, so their saturation is unsure, and a real face may go on reacting.", "optB88-vdW": 423.0, "RPBE": 473.0}, {"member": "NbCp(CO)4", "note": "None up to 923 K in rev-vdW-DF2, r²SCAN+rVV10, optB88-vdW and RPBE. The precursor's carbon has no sink in the model's main runs, so any that stays shuts the face, and limits the growth by assumption. A lack of deposition by the precursor alone, or a window's upper end, is therefore no sign that it's stable. In the other limit, if its carbon can also become graphite with no barrier, which may be too easy, the precursor alone first goes on depositing at 650 °C in rev-vdW-DF2. Near or below the simulated amounts of Nb(Cp)* and Si*, DFT's layers rebuild the face or react, so their saturation is unsure, and a real face may go on reacting."}, {"member": "NbF5", "note": "None up to 923 K in RPBE. With shared crowding, 348 K. Near or below the simulated amounts of H* and Si*, DFT's layers rebuild the face or react, so their saturation is unsure, and a real face may go on reacting.", "rev-vdW-DF2": 373.0, "r²SCAN+rVV10": 423.0, "optB88-vdW": 373.0}, {"member": "NbH3Cp2", "note": "None up to 923 K in rev-vdW-DF2, r²SCAN+rVV10, optB88-vdW and RPBE. The precursor's carbon has no sink in the model's main runs, so any that stays shuts the face, and limits the growth by assumption. A lack of deposition by the precursor alone, or a window's upper end, is therefore no sign that it's stable. In the other limit, if its carbon can also become graphite with no barrier, which may be too easy, the precursor alone first goes on depositing at 625 °C in rev-vdW-DF2. Near or below the simulated amounts of Nb(Cp)* and Si*, DFT's layers rebuild the face or react, so their saturation is unsure, and a real face may go on reacting."}, {"member": "NbI5", "note": "None up to 923 K in r²SCAN+rVV10 and RPBE. With shared crowding, none. NbI4 leaves as fast as its vapour pressure in the model allows at 75 to 150 °C in rev-vdW-DF2; 75 to 125 °C in r²SCAN+rVV10; 125 to 200 °C in optB88-vdW. That rate is an upper bound, and the pressure can be several powers of ten off, so any etching, onset or end of growth there is unsure. In rev-vdW-DF2 NbI5's dose is over 10,000 times its vapour pressure at 50 to 75 °C, so it would probably just condense there. The model doesn't let it, so any growth there may be false. At 75 °C in r²SCAN+rVV10, where no growth is given, Nb starts to deposit within 200 more cycles, though perhaps not as the pure film. A functional was run so long at one temperature at most, so growth may start late at others too. In rev-vdW-DF2 at 150 to 400 °C a dose converts or removes nearly all of the main solid in the one layer within reach, so with a deeper reach it might go on. Near or below the simulated amounts of H*, I* and Si*, DFT's layers rebuild the face or react, so their saturation is unsure, and a real face may go on reacting.", "rev-vdW-DF2": 348.0, "optB88-vdW": 373.0}], "agreement": {"all methods but RPBE": {"on_each_member's_sign": {"agree": 3, "disagree": 0}, "on_each_pair's_order": {"agree": 0, "disagree": 0, "too_close_to_tell": 3}}, "all methods": {"on_each_member's_sign": {"agree": 4, "disagree": 0}, "on_each_pair's_order": {"agree": 0, "disagree": 0, "too_close_to_tell": 3}}, "rev-vdW-DF2 against optB88-vdW": {"on_each_member's_sign": {"agree": 3, "disagree": 0}, "on_each_pair's_order": {"agree": 0, "disagree": 0, "too_close_to_tell": 3}, "mean_difference": -8.33, "mean_absolute_difference_as_percent_of_the_mean_size": 2.3, "mean_absolute_difference_in_changes_between_members_as_percent_of_their_mean_size": null}}}, {"quantity": "the lowest temperature at which the precursor by itself goes on depositing its metal, or a carbide, nitride, oxide or phosphide of it, in K", "methods_and_checks": ["Our own mean-field simulations of thermal ALD on one face of the film, every 25 °C from 50 to 650 °C, with rate constants from plane-wave DFT: rev-vdW-DF2's structures and vibrations, and each functional's single points. The model has only the film's own surface and buries free carbon only where a quantity says so, so it can miss the decomposition that ends a real window. It assumes that by-products never return, so that an uphill cycle can run, that a dose of Si or B limits itself, and that just one layer of a compound film can react in a cycle, and mixes freely. It also assumes that H and a co-reactant's own species don't crowd the precursor's, though in DFT's layers they do. Many windows rest on that, so a note gives rev-vdW-DF2's value with shared crowding where it differs. Each cycle has its own list of steps, whose choice can change a carbon-bearing precursor's growth hundreds of times, and decide whether there is any. A full layer can jam, since a step's products need their whole size in it, which can give a false lack of growth. Growth can be very sensitive to those sizes: making one residue 7% smaller cut one cycle's a hundredfold, and giving fragments that differ only in H their own sizes, in place of one, moved some onsets by over 200 K, in several functionals alike. Growth counts as the film's where it's near its composition, the precursor doesn't go on depositing with its residues, and no one foreign solid stays favoured, with over one atom a nm² of its foreign elements on the face, through all the doses (in unlimited growth, the precursor's) of the last cycle, or of most of the last ones where they swing. One usually is after some dose, so a real film may be impure. Growth doesn't count as self-limited where a longer dose of the precursor, or of a co-reactant with Al or Zn, was found to raise the deposit steeply, to several layers. All four functionals put every checked deposition from a halide, a carbonyl or RuO4 too far uphill, by about half of its enthalpy's mean size, so a lack of growth, or etching, may be false even where they agree. This model missed our pass mark against published processes (70% of each outcome right, and temperatures within 50 K, better than guessing their median and 75% in order). So did an earlier version, whose cases guided its changes. It ran at its own doses, on flat faces, and is fitted to no case, but wasn't built blind to any. Growth counted, self-limited or not, at any temperature that the paper tried, unless one foreign solid stayed favoured. The figures are rev-vdW-DF2's. Its new cases are too few for a pass. Of 6 processes that grew the metal, it grew it in 3, but all of those are just old cases with one more dose. In 6 that grew an oxide or a nitride, it grew no metal, but nothing else either. For 7 precursors, its temperatures of decomposition were a mean 219 K from the published ones (42% of the absolute temperature; +162 K with its sign), or 120 K (23%; +40 K) if their carbon can become graphite, against 85 K for guessing their median. Many of the published ones are only upper bounds, and one is disputed. On the old cases, which are no test of the changes, it grew the metal in 19 of the 24 that did (RPBE in 4, and rev-vdW-DF2 in 2 if every adsorbate crowds every other), and wrongly in 3 of the 11 that didn't. It was off by 78 K (16%; +58 K) in 18 lowest reported temperatures of growth, against 47 K for guessing, and by 267 K (50%; +255 K) in 8 of decomposition, or 126 K (24%; +37 K) with graphite, against 86 K. Temperatures outside 50 to 650 °C count as those ends, and without graphite 9 of the 15 precursors didn't decompose below 650 °C. Most of the processes that grew the metal burn the ligands of Ru, Rh or Ir, and none confirms the model's growth from a chloride, or of a silicide or an aluminide. The model also missed our pass mark on published processes for Co, Cu, Ni, Pt, W and four nitrides, with no silicide or aluminide among them. They were listed beforehand, but the model was then changed after runs on closely related cycles, and a few weren't calculated. In rev-vdW-DF2 it grew the metal in 13 of 15 that did (7 if every adsorbate crowds every other, and 4 in RPBE), though two of those were only a Cu precursor's own decomposition. The count stayed at 13 until more of nitrogen's steps were added, which made it 14, but that came after these results had been seen, so the gain is no test. It grew the metal in just 2 of 12 more that had been set aside as poorer tests. It grew a conducting nitride in 2 of 10 that did, and only from 450 °C. Of 28 that gave an oxide, another nitride or nothing, it wrongly grew the conductor in 11 (4 with that crowding), and nothing in 14. With O₂ or O₃ as the only co-reactant, all 12 processes of Co, Cu, Ni and W really gave oxides, but it gave the metal in 7. It was off by a mean 122 K (23% of the absolute temperature; +89 K with its sign) in 11 lowest reported temperatures of growth, most of all on the nitrides, against 79 K for guessing their median. In 11 temperatures of decomposition, many only bounds and none on Cu or Ni, it was off by 264 K (51%; +264 K), or 135 K (26%; +84 K) with graphite, against 66 K. Those figures count as 650 °C the 2 that didn't grow below that, and the 7 that didn't decompose (1 with graphite)."], "members": [{"member": "Nb(CH3)3Cl2", "note": "No temperature can be given in RPBE. With shared crowding, 573 K. Any metal from the precursor by itself grows at this compound face's rates, though it would soon cover the face, so such growth may be false. The precursor's carbon has no sink in the model's main runs, so any that stays shuts the face, and limits the growth by assumption. A lack of deposition by the precursor alone, or a window's upper end, is therefore no sign that it's stable. In the other limit, if its carbon can also become graphite with no barrier, which may be too easy, the precursor alone first goes on depositing at 300 °C in rev-vdW-DF2.", "rev-vdW-DF2": 598.0, "r²SCAN+rVV10": 673.0, "optB88-vdW": 623.0}, {"member": "Nb(CH3O)5", "note": "No temperature can be given in rev-vdW-DF2, r²SCAN+rVV10, optB88-vdW and RPBE. The precursor's carbon has no sink in the model's main runs, so any that stays shuts the face, and limits the growth by assumption. A lack of deposition by the precursor alone, or a window's upper end, is therefore no sign that it's stable. In the other limit, if its carbon can also become graphite with no barrier, which may be too easy, the precursor alone still stops up to 650 °C in rev-vdW-DF2. Other residues, or fragments that don't reach bare C, can still shut the face, so that is no sign of stability either. Near or below the simulated amounts of O*, DFT's layers rebuild the face or react, so their saturation is unsure, and a real face may go on reacting."}, {"member": "Nb(N(CH3)2)5", "note": "No temperature can be given in RPBE. With shared crowding, 723 K. Any metal from the precursor by itself grows at this compound face's rates, though it would soon cover the face, so such growth may be false. The precursor's carbon has no sink in the model's main runs, so any that stays shuts the face, and limits the growth by assumption. A lack of deposition by the precursor alone, or a window's upper end, is therefore no sign that it's stable. In the other limit, if its carbon can also become graphite with no barrier, which may be too easy, the precursor alone first goes on depositing at 475 °C in rev-vdW-DF2. Near or below the simulated amounts of N*, DFT's layers rebuild the face or react, so their saturation is unsure, and a real face may go on reacting.", "rev-vdW-DF2": 748.0, "r²SCAN+rVV10": 698.0, "optB88-vdW": 673.0}, {"member": "NbBr5", "note": "None up to 923 K in rev-vdW-DF2, r²SCAN+rVV10, optB88-vdW and RPBE. That rate is an upper bound, and the pressure can be several powers of ten off, so any etching, onset or end of growth there is unsure. Near or below the simulated amounts of Br*, DFT's layers rebuild the face or react, so their saturation is unsure, and a real face may go on reacting."}, {"member": "NbCl5", "note": "None up to 923 K in rev-vdW-DF2, r²SCAN+rVV10, optB88-vdW and RPBE. That rate is an upper bound, and the pressure can be several powers of ten off, so any etching, onset or end of growth there is unsure. Near or below the simulated amounts of Cl*, DFT's layers rebuild the face or react, so their saturation is unsure, and a real face may go on reacting."}, {"member": "NbCp(CO)4", "note": "No temperature can be given in rev-vdW-DF2, r²SCAN+rVV10, optB88-vdW and RPBE. The precursor's carbon has no sink in the model's main runs, so any that stays shuts the face, and limits the growth by assumption. A lack of deposition by the precursor alone, or a window's upper end, is therefore no sign that it's stable. In the other limit, if its carbon can also become graphite with no barrier, which may be too easy, the precursor alone first goes on depositing at 650 °C in rev-vdW-DF2. Near or below the simulated amounts of Nb(Cp)*, DFT's layers rebuild the face or react, so their saturation is unsure, and a real face may go on reacting."}, {"member": "NbF5", "note": "None up to 923 K in rev-vdW-DF2, r²SCAN+rVV10, optB88-vdW and RPBE."}, {"member": "NbH3Cp2", "note": "No temperature can be given in rev-vdW-DF2, r²SCAN+rVV10, optB88-vdW and RPBE. The precursor's carbon has no sink in the model's main runs, so any that stays shuts the face, and limits the growth by assumption. A lack of deposition by the precursor alone, or a window's upper end, is therefore no sign that it's stable. In the other limit, if its carbon can also become graphite with no barrier, which may be too easy, the precursor alone first goes on depositing at 625 °C in rev-vdW-DF2. Near or below the simulated amounts of Nb(Cp)*, DFT's layers rebuild the face or react, so their saturation is unsure, and a real face may go on reacting."}, {"member": "NbI5", "note": "None up to 923 K in rev-vdW-DF2, r²SCAN+rVV10, optB88-vdW and RPBE. NbI4 leaves as fast as its vapour pressure in the model allows at 75 °C in rev-vdW-DF2; 75 °C in r²SCAN+rVV10; 125 °C in optB88-vdW. That rate is an upper bound, and the pressure can be several powers of ten off, so any etching, onset or end of growth there is unsure. In rev-vdW-DF2 NbI5's dose is over 10,000 times its vapour pressure at 50 to 75 °C, so it would probably just condense there. The model doesn't let it, so any growth there may be false. Near or below the simulated amounts of I*, DFT's layers rebuild the face or react, so their saturation is unsure, and a real face may go on reacting."}], "agreement": {"all methods": {"on_each_member's_sign": {"agree": 2, "disagree": 0}, "on_each_pair's_order": {"agree": 0, "disagree": 0, "too_close_to_tell": 1}}, "r²SCAN+rVV10 against rev-vdW-DF2": {"on_each_member's_sign": {"agree": 2, "disagree": 0}, "on_each_pair's_order": {"agree": 0, "disagree": 0, "too_close_to_tell": 1}, "mean_difference": 12.5, "mean_absolute_difference_as_percent_of_the_mean_size": 9.3, "mean_absolute_difference_in_changes_between_members_as_percent_of_their_mean_size": 83.3}, "optB88-vdW against rev-vdW-DF2": {"on_each_member's_sign": {"agree": 2, "disagree": 0}, "on_each_pair's_order": {"agree": 1, "disagree": 0}, "mean_absolute_difference_as_percent_of_the_mean_size": 7.4, "mean_absolute_difference_in_changes_between_members_as_percent_of_their_mean_size": 66.7}}}, {"quantity": "the lowest temperature at which one dose of the precursor by itself leaves a C atom a nm² in broken ligands, in K", "methods_and_checks": ["Our own mean-field simulations of thermal ALD on one face of the film, every 25 °C from 50 to 650 °C, with rate constants from plane-wave DFT: rev-vdW-DF2's structures and vibrations, and each functional's single points. The model has only the film's own surface and buries free carbon only where a quantity says so, so it can miss the decomposition that ends a real window. It assumes that by-products never return, so that an uphill cycle can run, that a dose of Si or B limits itself, and that just one layer of a compound film can react in a cycle, and mixes freely. It also assumes that H and a co-reactant's own species don't crowd the precursor's, though in DFT's layers they do. Many windows rest on that, so a note gives rev-vdW-DF2's value with shared crowding where it differs. Each cycle has its own list of steps, whose choice can change a carbon-bearing precursor's growth hundreds of times, and decide whether there is any. A full layer can jam, since a step's products need their whole size in it, which can give a false lack of growth. Growth can be very sensitive to those sizes: making one residue 7% smaller cut one cycle's a hundredfold, and giving fragments that differ only in H their own sizes, in place of one, moved some onsets by over 200 K, in several functionals alike. Growth counts as the film's where it's near its composition, the precursor doesn't go on depositing with its residues, and no one foreign solid stays favoured, with over one atom a nm² of its foreign elements on the face, through all the doses (in unlimited growth, the precursor's) of the last cycle, or of most of the last ones where they swing. One usually is after some dose, so a real film may be impure. Growth doesn't count as self-limited where a longer dose of the precursor, or of a co-reactant with Al or Zn, was found to raise the deposit steeply, to several layers. All four functionals put every checked deposition from a halide, a carbonyl or RuO4 too far uphill, by about half of its enthalpy's mean size, so a lack of growth, or etching, may be false even where they agree. This model missed our pass mark against published processes (70% of each outcome right, and temperatures within 50 K, better than guessing their median and 75% in order). So did an earlier version, whose cases guided its changes. It ran at its own doses, on flat faces, and is fitted to no case, but wasn't built blind to any. Growth counted, self-limited or not, at any temperature that the paper tried, unless one foreign solid stayed favoured. The figures are rev-vdW-DF2's. Its new cases are too few for a pass. Of 6 processes that grew the metal, it grew it in 3, but all of those are just old cases with one more dose. In 6 that grew an oxide or a nitride, it grew no metal, but nothing else either. For 7 precursors, its temperatures of decomposition were a mean 219 K from the published ones (42% of the absolute temperature; +162 K with its sign), or 120 K (23%; +40 K) if their carbon can become graphite, against 85 K for guessing their median. Many of the published ones are only upper bounds, and one is disputed. On the old cases, which are no test of the changes, it grew the metal in 19 of the 24 that did (RPBE in 4, and rev-vdW-DF2 in 2 if every adsorbate crowds every other), and wrongly in 3 of the 11 that didn't. It was off by 78 K (16%; +58 K) in 18 lowest reported temperatures of growth, against 47 K for guessing, and by 267 K (50%; +255 K) in 8 of decomposition, or 126 K (24%; +37 K) with graphite, against 86 K. Temperatures outside 50 to 650 °C count as those ends, and without graphite 9 of the 15 precursors didn't decompose below 650 °C. Most of the processes that grew the metal burn the ligands of Ru, Rh or Ir, and none confirms the model's growth from a chloride, or of a silicide or an aluminide. The model also missed our pass mark on published processes for Co, Cu, Ni, Pt, W and four nitrides, with no silicide or aluminide among them. They were listed beforehand, but the model was then changed after runs on closely related cycles, and a few weren't calculated. In rev-vdW-DF2 it grew the metal in 13 of 15 that did (7 if every adsorbate crowds every other, and 4 in RPBE), though two of those were only a Cu precursor's own decomposition. The count stayed at 13 until more of nitrogen's steps were added, which made it 14, but that came after these results had been seen, so the gain is no test. It grew the metal in just 2 of 12 more that had been set aside as poorer tests. It grew a conducting nitride in 2 of 10 that did, and only from 450 °C. Of 28 that gave an oxide, another nitride or nothing, it wrongly grew the conductor in 11 (4 with that crowding), and nothing in 14. With O₂ or O₃ as the only co-reactant, all 12 processes of Co, Cu, Ni and W really gave oxides, but it gave the metal in 7. It was off by a mean 122 K (23% of the absolute temperature; +89 K with its sign) in 11 lowest reported temperatures of growth, most of all on the nitrides, against 79 K for guessing their median. In 11 temperatures of decomposition, many only bounds and none on Cu or Ni, it was off by 264 K (51%; +264 K), or 135 K (26%; +84 K) with graphite, against 66 K. Those figures count as 650 °C the 2 that didn't grow below that, and the 7 that didn't decompose (1 with graphite)."], "members": [{"member": "Nb(CH3)3Cl2", "note": "None up to 923 K in RPBE. Perhaps lower in rev-vdW-DF2, r²SCAN+rVV10 and optB88-vdW. With shared crowding, 398 K. Any metal from the precursor by itself grows at this compound face's rates, though it would soon cover the face, so such growth may be false. The precursor's carbon has no sink in the model's main runs, so any that stays shuts the face, and limits the growth by assumption. A lack of deposition by the precursor alone, or a window's upper end, is therefore no sign that it's stable. In the other limit, if its carbon can also become graphite with no barrier, which may be too easy, the precursor alone first goes on depositing at 300 °C in rev-vdW-DF2.", "rev-vdW-DF2": 323.0, "r²SCAN+rVV10": 323.0, "optB88-vdW": 323.0}, {"member": "Nb(CH3O)5", "note": "None up to 923 K in RPBE. With shared crowding, 473 K. The precursor's carbon has no sink in the model's main runs, so any that stays shuts the face, and limits the growth by assumption. A lack of deposition by the precursor alone, or a window's upper end, is therefore no sign that it's stable. In the other limit, if its carbon can also become graphite with no barrier, which may be too easy, the precursor alone still stops up to 650 °C in rev-vdW-DF2. Other residues, or fragments that don't reach bare C, can still shut the face, so that is no sign of stability either. Near or below the simulated amounts of O*, DFT's layers rebuild the face or react, so their saturation is unsure, and a real face may go on reacting.", "rev-vdW-DF2": 348.0, "r²SCAN+rVV10": 423.0, "optB88-vdW": 348.0}, {"member": "Nb(N(CH3)2)5", "note": "None up to 923 K in RPBE. Perhaps lower in rev-vdW-DF2, r²SCAN+rVV10 and optB88-vdW. Any metal from the precursor by itself grows at this compound face's rates, though it would soon cover the face, so such growth may be false. The precursor's carbon has no sink in the model's main runs, so any that stays shuts the face, and limits the growth by assumption. A lack of deposition by the precursor alone, or a window's upper end, is therefore no sign that it's stable. In the other limit, if its carbon can also become graphite with no barrier, which may be too easy, the precursor alone first goes on depositing at 475 °C in rev-vdW-DF2. Near or below the simulated amounts of N*, DFT's layers rebuild the face or react, so their saturation is unsure, and a real face may go on reacting.", "rev-vdW-DF2": 323.0, "r²SCAN+rVV10": 323.0, "optB88-vdW": 323.0}, {"member": "NbCp(CO)4", "note": "None up to 923 K in RPBE. With shared crowding, 573 K. The precursor's carbon has no sink in the model's main runs, so any that stays shuts the face, and limits the growth by assumption. A lack of deposition by the precursor alone, or a window's upper end, is therefore no sign that it's stable. In the other limit, if its carbon can also become graphite with no barrier, which may be too easy, the precursor alone first goes on depositing at 650 °C in rev-vdW-DF2. Near or below the simulated amounts of Nb(Cp)*, DFT's layers rebuild the face or react, so their saturation is unsure, and a real face may go on reacting.", "rev-vdW-DF2": 498.0, "r²SCAN+rVV10": 548.0, "optB88-vdW": 548.0}, {"member": "NbH3Cp2", "note": "None up to 923 K in RPBE. Perhaps lower in rev-vdW-DF2, r²SCAN+rVV10 and optB88-vdW. With shared crowding, 473 K. The precursor's carbon has no sink in the model's main runs, so any that stays shuts the face, and limits the growth by assumption. A lack of deposition by the precursor alone, or a window's upper end, is therefore no sign that it's stable. In the other limit, if its carbon can also become graphite with no barrier, which may be too easy, the precursor alone first goes on depositing at 625 °C in rev-vdW-DF2. Near or below the simulated amounts of Nb(Cp)*, DFT's layers rebuild the face or react, so their saturation is unsure, and a real face may go on reacting.", "rev-vdW-DF2": 323.0, "r²SCAN+rVV10": 323.0, "optB88-vdW": 323.0}], "agreement": {"all methods": {"on_each_member's_sign": {"agree": 5, "disagree": 0}, "on_each_pair's_order": {"agree": 4, "disagree": 0, "too_close_to_tell": 6}}, "r²SCAN+rVV10 against rev-vdW-DF2": {"on_each_member's_sign": {"agree": 5, "disagree": 0}, "on_each_pair's_order": {"agree": 4, "disagree": 0, "too_close_to_tell": 6}, "mean_absolute_difference_as_percent_of_the_mean_size": 6.9, "mean_absolute_difference_in_changes_between_members_as_percent_of_their_mean_size": 53.3}, "optB88-vdW against rev-vdW-DF2": {"on_each_member's_sign": {"agree": 5, "disagree": 0}, "on_each_pair's_order": {"agree": 4, "disagree": 0, "too_close_to_tell": 6}, "mean_difference": 10.0, "mean_absolute_difference_as_percent_of_the_mean_size": 2.8, "mean_absolute_difference_in_changes_between_members_as_percent_of_their_mean_size": 26.7}}}, {"quantity": "the lowest temperature at which the precursor by itself goes on depositing if its carbon can also become graphite with no barrier, in K", "methods_and_checks": ["Our own mean-field simulations of thermal ALD on one face of the film, every 25 °C from 50 to 650 °C, with rate constants from plane-wave DFT: rev-vdW-DF2's structures and vibrations, and each functional's single points. The model has only the film's own surface and buries free carbon only where a quantity says so, so it can miss the decomposition that ends a real window. It assumes that by-products never return, so that an uphill cycle can run, that a dose of Si or B limits itself, and that just one layer of a compound film can react in a cycle, and mixes freely. It also assumes that H and a co-reactant's own species don't crowd the precursor's, though in DFT's layers they do. Many windows rest on that, so a note gives rev-vdW-DF2's value with shared crowding where it differs. Each cycle has its own list of steps, whose choice can change a carbon-bearing precursor's growth hundreds of times, and decide whether there is any. A full layer can jam, since a step's products need their whole size in it, which can give a false lack of growth. Growth can be very sensitive to those sizes: making one residue 7% smaller cut one cycle's a hundredfold, and giving fragments that differ only in H their own sizes, in place of one, moved some onsets by over 200 K, in several functionals alike. Growth counts as the film's where it's near its composition, the precursor doesn't go on depositing with its residues, and no one foreign solid stays favoured, with over one atom a nm² of its foreign elements on the face, through all the doses (in unlimited growth, the precursor's) of the last cycle, or of most of the last ones where they swing. One usually is after some dose, so a real film may be impure. Growth doesn't count as self-limited where a longer dose of the precursor, or of a co-reactant with Al or Zn, was found to raise the deposit steeply, to several layers. All four functionals put every checked deposition from a halide, a carbonyl or RuO4 too far uphill, by about half of its enthalpy's mean size, so a lack of growth, or etching, may be false even where they agree. This model missed our pass mark against published processes (70% of each outcome right, and temperatures within 50 K, better than guessing their median and 75% in order). So did an earlier version, whose cases guided its changes. It ran at its own doses, on flat faces, and is fitted to no case, but wasn't built blind to any. Growth counted, self-limited or not, at any temperature that the paper tried, unless one foreign solid stayed favoured. The figures are rev-vdW-DF2's. Its new cases are too few for a pass. Of 6 processes that grew the metal, it grew it in 3, but all of those are just old cases with one more dose. In 6 that grew an oxide or a nitride, it grew no metal, but nothing else either. For 7 precursors, its temperatures of decomposition were a mean 219 K from the published ones (42% of the absolute temperature; +162 K with its sign), or 120 K (23%; +40 K) if their carbon can become graphite, against 85 K for guessing their median. Many of the published ones are only upper bounds, and one is disputed. On the old cases, which are no test of the changes, it grew the metal in 19 of the 24 that did (RPBE in 4, and rev-vdW-DF2 in 2 if every adsorbate crowds every other), and wrongly in 3 of the 11 that didn't. It was off by 78 K (16%; +58 K) in 18 lowest reported temperatures of growth, against 47 K for guessing, and by 267 K (50%; +255 K) in 8 of decomposition, or 126 K (24%; +37 K) with graphite, against 86 K. Temperatures outside 50 to 650 °C count as those ends, and without graphite 9 of the 15 precursors didn't decompose below 650 °C. Most of the processes that grew the metal burn the ligands of Ru, Rh or Ir, and none confirms the model's growth from a chloride, or of a silicide or an aluminide. The model also missed our pass mark on published processes for Co, Cu, Ni, Pt, W and four nitrides, with no silicide or aluminide among them. They were listed beforehand, but the model was then changed after runs on closely related cycles, and a few weren't calculated. In rev-vdW-DF2 it grew the metal in 13 of 15 that did (7 if every adsorbate crowds every other, and 4 in RPBE), though two of those were only a Cu precursor's own decomposition. The count stayed at 13 until more of nitrogen's steps were added, which made it 14, but that came after these results had been seen, so the gain is no test. It grew the metal in just 2 of 12 more that had been set aside as poorer tests. It grew a conducting nitride in 2 of 10 that did, and only from 450 °C. Of 28 that gave an oxide, another nitride or nothing, it wrongly grew the conductor in 11 (4 with that crowding), and nothing in 14. With O₂ or O₃ as the only co-reactant, all 12 processes of Co, Cu, Ni and W really gave oxides, but it gave the metal in 7. It was off by a mean 122 K (23% of the absolute temperature; +89 K with its sign) in 11 lowest reported temperatures of growth, most of all on the nitrides, against 79 K for guessing their median. In 11 temperatures of decomposition, many only bounds and none on Cu or Ni, it was off by 264 K (51%; +264 K), or 135 K (26%; +84 K) with graphite, against 66 K. Those figures count as 650 °C the 2 that didn't grow below that, and the 7 that didn't decompose (1 with graphite)."], "members": [{"member": "Nb(CH3)3Cl2", "note": "No temperature can be given in RPBE. Any metal from the precursor by itself grows at this compound face's rates, though it would soon cover the face, so such growth may be false. The precursor's carbon has no sink in the model's main runs, so any that stays shuts the face, and limits the growth by assumption. A lack of deposition by the precursor alone, or a window's upper end, is therefore no sign that it's stable. In the other limit, if its carbon can also become graphite with no barrier, which may be too easy, the precursor alone first goes on depositing at 300 °C in rev-vdW-DF2.", "rev-vdW-DF2": 573.0, "r²SCAN+rVV10": 648.0, "optB88-vdW": 598.0}, {"member": "Nb(CH3O)5", "note": "No temperature can be given in rev-vdW-DF2, r²SCAN+rVV10, optB88-vdW and RPBE. The precursor's carbon has no sink in the model's main runs, so any that stays shuts the face, and limits the growth by assumption. A lack of deposition by the precursor alone, or a window's upper end, is therefore no sign that it's stable. In the other limit, if its carbon can also become graphite with no barrier, which may be too easy, the precursor alone still stops up to 650 °C in rev-vdW-DF2. Other residues, or fragments that don't reach bare C, can still shut the face, so that is no sign of stability either. Near or below the simulated amounts of O*, DFT's layers rebuild the face or react, so their saturation is unsure, and a real face may go on reacting."}, {"member": "Nb(N(CH3)2)5", "note": "No temperature can be given in RPBE. Any metal from the precursor by itself grows at this compound face's rates, though it would soon cover the face, so such growth may be false. The precursor's carbon has no sink in the model's main runs, so any that stays shuts the face, and limits the growth by assumption. A lack of deposition by the precursor alone, or a window's upper end, is therefore no sign that it's stable. In the other limit, if its carbon can also become graphite with no barrier, which may be too easy, the precursor alone first goes on depositing at 475 °C in rev-vdW-DF2. Near or below the simulated amounts of N*, DFT's layers rebuild the face or react, so their saturation is unsure, and a real face may go on reacting.", "rev-vdW-DF2": 748.0, "r²SCAN+rVV10": 673.0, "optB88-vdW": 673.0}, {"member": "NbCp(CO)4", "note": "No temperature can be given in r²SCAN+rVV10 and RPBE. The precursor's carbon has no sink in the model's main runs, so any that stays shuts the face, and limits the growth by assumption. A lack of deposition by the precursor alone, or a window's upper end, is therefore no sign that it's stable. In the other limit, if its carbon can also become graphite with no barrier, which may be too easy, the precursor alone first goes on depositing at 650 °C in rev-vdW-DF2. Near or below the simulated amounts of Nb(Cp)*, DFT's layers rebuild the face or react, so their saturation is unsure, and a real face may go on reacting.", "rev-vdW-DF2": 923.0, "optB88-vdW": 898.0}, {"member": "NbH3Cp2", "note": "No temperature can be given in r²SCAN+rVV10 and RPBE. The precursor's carbon has no sink in the model's main runs, so any that stays shuts the face, and limits the growth by assumption. A lack of deposition by the precursor alone, or a window's upper end, is therefore no sign that it's stable. In the other limit, if its carbon can also become graphite with no barrier, which may be too easy, the precursor alone first goes on depositing at 625 °C in rev-vdW-DF2. Near or below the simulated amounts of Nb(Cp)*, DFT's layers rebuild the face or react, so their saturation is unsure, and a real face may go on reacting.", "rev-vdW-DF2": 898.0, "optB88-vdW": 898.0}], "agreement": {"all methods": {"on_each_member's_sign": {"agree": 4, "disagree": 0}, "on_each_pair's_order": {"agree": 4, "disagree": 0, "too_close_to_tell": 2}}, "optB88-vdW against rev-vdW-DF2": {"on_each_member's_sign": {"agree": 4, "disagree": 0}, "on_each_pair's_order": {"agree": 5, "disagree": 0, "too_close_to_tell": 1}, "mean_difference": -18.8, "mean_absolute_difference_as_percent_of_the_mean_size": 4.0, "mean_absolute_difference_in_changes_between_members_as_percent_of_their_mean_size": 27.1}, "r²SCAN+rVV10 against rev-vdW-DF2": {"on_each_member's_sign": {"agree": 2, "disagree": 0}, "on_each_pair's_order": {"agree": 0, "disagree": 0, "too_close_to_tell": 1}, "mean_difference": 0.0, "mean_absolute_difference_as_percent_of_the_mean_size": 11.4, "mean_absolute_difference_in_changes_between_members_as_percent_of_their_mean_size": 85.7}}}, {"quantity": "the width of the film's window of self-limited growth up to 400 °C, in K (25 for each temperature in it)", "methods_and_checks": ["Our own mean-field simulations of thermal ALD on one face of the film, every 25 °C from 50 to 650 °C, with rate constants from plane-wave DFT: rev-vdW-DF2's structures and vibrations, and each functional's single points. The model has only the film's own surface and buries free carbon only where a quantity says so, so it can miss the decomposition that ends a real window. It assumes that by-products never return, so that an uphill cycle can run, that a dose of Si or B limits itself, and that just one layer of a compound film can react in a cycle, and mixes freely. It also assumes that H and a co-reactant's own species don't crowd the precursor's, though in DFT's layers they do. Many windows rest on that, so a note gives rev-vdW-DF2's value with shared crowding where it differs. Each cycle has its own list of steps, whose choice can change a carbon-bearing precursor's growth hundreds of times, and decide whether there is any. A full layer can jam, since a step's products need their whole size in it, which can give a false lack of growth. Growth can be very sensitive to those sizes: making one residue 7% smaller cut one cycle's a hundredfold, and giving fragments that differ only in H their own sizes, in place of one, moved some onsets by over 200 K, in several functionals alike. Growth counts as the film's where it's near its composition, the precursor doesn't go on depositing with its residues, and no one foreign solid stays favoured, with over one atom a nm² of its foreign elements on the face, through all the doses (in unlimited growth, the precursor's) of the last cycle, or of most of the last ones where they swing. One usually is after some dose, so a real film may be impure. Growth doesn't count as self-limited where a longer dose of the precursor, or of a co-reactant with Al or Zn, was found to raise the deposit steeply, to several layers. All four functionals put every checked deposition from a halide, a carbonyl or RuO4 too far uphill, by about half of its enthalpy's mean size, so a lack of growth, or etching, may be false even where they agree. This model missed our pass mark against published processes (70% of each outcome right, and temperatures within 50 K, better than guessing their median and 75% in order). So did an earlier version, whose cases guided its changes. It ran at its own doses, on flat faces, and is fitted to no case, but wasn't built blind to any. Growth counted, self-limited or not, at any temperature that the paper tried, unless one foreign solid stayed favoured. The figures are rev-vdW-DF2's. Its new cases are too few for a pass. Of 6 processes that grew the metal, it grew it in 3, but all of those are just old cases with one more dose. In 6 that grew an oxide or a nitride, it grew no metal, but nothing else either. For 7 precursors, its temperatures of decomposition were a mean 219 K from the published ones (42% of the absolute temperature; +162 K with its sign), or 120 K (23%; +40 K) if their carbon can become graphite, against 85 K for guessing their median. Many of the published ones are only upper bounds, and one is disputed. On the old cases, which are no test of the changes, it grew the metal in 19 of the 24 that did (RPBE in 4, and rev-vdW-DF2 in 2 if every adsorbate crowds every other), and wrongly in 3 of the 11 that didn't. It was off by 78 K (16%; +58 K) in 18 lowest reported temperatures of growth, against 47 K for guessing, and by 267 K (50%; +255 K) in 8 of decomposition, or 126 K (24%; +37 K) with graphite, against 86 K. Temperatures outside 50 to 650 °C count as those ends, and without graphite 9 of the 15 precursors didn't decompose below 650 °C. Most of the processes that grew the metal burn the ligands of Ru, Rh or Ir, and none confirms the model's growth from a chloride, or of a silicide or an aluminide. The model also missed our pass mark on published processes for Co, Cu, Ni, Pt, W and four nitrides, with no silicide or aluminide among them. They were listed beforehand, but the model was then changed after runs on closely related cycles, and a few weren't calculated. In rev-vdW-DF2 it grew the metal in 13 of 15 that did (7 if every adsorbate crowds every other, and 4 in RPBE), though two of those were only a Cu precursor's own decomposition. The count stayed at 13 until more of nitrogen's steps were added, which made it 14, but that came after these results had been seen, so the gain is no test. It grew the metal in just 2 of 12 more that had been set aside as poorer tests. It grew a conducting nitride in 2 of 10 that did, and only from 450 °C. Of 28 that gave an oxide, another nitride or nothing, it wrongly grew the conductor in 11 (4 with that crowding), and nothing in 14. With O₂ or O₃ as the only co-reactant, all 12 processes of Co, Cu, Ni and W really gave oxides, but it gave the metal in 7. It was off by a mean 122 K (23% of the absolute temperature; +89 K with its sign) in 11 lowest reported temperatures of growth, most of all on the nitrides, against 79 K for guessing their median. In 11 temperatures of decomposition, many only bounds and none on Cu or Ni, it was off by 264 K (51%; +264 K), or 135 K (26%; +84 K) with graphite, against 66 K. Those figures count as 650 °C the 2 that didn't grow below that, and the 7 that didn't decompose (1 with graphite)."], "members": [{"member": "Nb(CH3)3Cl2", "note": "Any metal from the precursor by itself grows at this compound face's rates, though it would soon cover the face, so such growth may be false. The precursor's carbon has no sink in the model's main runs, so any that stays shuts the face, and limits the growth by assumption. A lack of deposition by the precursor alone, or a window's upper end, is therefore no sign that it's stable. In the other limit, if its carbon can also become graphite with no barrier, which may be too easy, the precursor alone first goes on depositing at 300 °C in rev-vdW-DF2. Whether the film grows up to 400 °C in rev-vdW-DF2 is reversed if a metal atom can join or leave the film with one halogen, as at a kink. Near or below the simulated amounts of Si*, DFT's layers rebuild the face or react, so their saturation is unsure, and a real face may go on reacting.", "rev-vdW-DF2": 0.0, "r²SCAN+rVV10": 0.0, "optB88-vdW": 0.0, "RPBE": 0.0}, {"member": "Nb(CH3O)5", "note": "The precursor's carbon has no sink in the model's main runs, so any that stays shuts the face, and limits the growth by assumption. A lack of deposition by the precursor alone, or a window's upper end, is therefore no sign that it's stable. In the other limit, if its carbon can also become graphite with no barrier, which may be too easy, the precursor alone still stops up to 650 °C in rev-vdW-DF2. Other residues, or fragments that don't reach bare C, can still shut the face, so that is no sign of stability either. Near or below the simulated amounts of O* and Si*, DFT's layers rebuild the face or react, so their saturation is unsure, and a real face may go on reacting.", "rev-vdW-DF2": 0.0, "r²SCAN+rVV10": 0.0, "optB88-vdW": 0.0, "RPBE": 0.0}, {"member": "Nb(N(CH3)2)5", "note": "Any metal from the precursor by itself grows at this compound face's rates, though it would soon cover the face, so such growth may be false. The precursor's carbon has no sink in the model's main runs, so any that stays shuts the face, and limits the growth by assumption. A lack of deposition by the precursor alone, or a window's upper end, is therefore no sign that it's stable. In the other limit, if its carbon can also become graphite with no barrier, which may be too easy, the precursor alone first goes on depositing at 475 °C in rev-vdW-DF2. Near or below the simulated amounts of N* and Si*, DFT's layers rebuild the face or react, so their saturation is unsure, and a real face may go on reacting.", "rev-vdW-DF2": 0.0, "r²SCAN+rVV10": 0.0, "optB88-vdW": 0.0, "RPBE": 0.0}, {"member": "NbBr5", "note": "With shared crowding, 0 K. That rate is an upper bound, and the pressure can be several powers of ten off, so any etching, onset or end of growth there is unsure. Whether the film grows up to 400 °C in rev-vdW-DF2 is reversed if a metal atom can join or leave the film with one halogen, as at a kink. In rev-vdW-DF2 at 175 to 400 °C a dose converts or removes nearly all of the main solid in the one layer within reach, so with a deeper reach it might go on. Near or below the simulated amounts of Br* and Si*, DFT's layers rebuild the face or react, so their saturation is unsure, and a real face may go on reacting.", "r²SCAN+rVV10": 0.0, "RPBE": 0.0}, {"member": "NbCl5", "note": "That rate is an upper bound, and the pressure can be several powers of ten off, so any etching, onset or end of growth there is unsure. Whether the film grows up to 400 °C in rev-vdW-DF2 is reversed if a metal atom can join or leave the film with one halogen, as at a kink. In rev-vdW-DF2 at 200 to 400 °C a dose converts or removes nearly all of the main solid in the one layer within reach, so with a deeper reach it might go on. Near or below the simulated amounts of Cl* and Si*, DFT's layers rebuild the face or react, so their saturation is unsure, and a real face may go on reacting.", "rev-vdW-DF2": 0.0, "r²SCAN+rVV10": 0.0}, {"member": "NbCp(CO)4", "note": "The precursor's carbon has no sink in the model's main runs, so any that stays shuts the face, and limits the growth by assumption. A lack of deposition by the precursor alone, or a window's upper end, is therefore no sign that it's stable. In the other limit, if its carbon can also become graphite with no barrier, which may be too easy, the precursor alone first goes on depositing at 650 °C in rev-vdW-DF2. Near or below the simulated amounts of Nb(Cp)* and Si*, DFT's layers rebuild the face or react, so their saturation is unsure, and a real face may go on reacting.", "rev-vdW-DF2": 0.0, "r²SCAN+rVV10": 0.0, "optB88-vdW": 0.0, "RPBE": 0.0}, {"member": "NbF5", "note": "With shared crowding, 250 K. Near or below the simulated amounts of H* and Si*, DFT's layers rebuild the face or react, so their saturation is unsure, and a real face may go on reacting.", "rev-vdW-DF2": 325.0, "r²SCAN+rVV10": 275.0, "optB88-vdW": 325.0, "RPBE": 0.0}, {"member": "NbH3Cp2", "note": "The precursor's carbon has no sink in the model's main runs, so any that stays shuts the face, and limits the growth by assumption. A lack of deposition by the precursor alone, or a window's upper end, is therefore no sign that it's stable. In the other limit, if its carbon can also become graphite with no barrier, which may be too easy, the precursor alone first goes on depositing at 625 °C in rev-vdW-DF2. Near or below the simulated amounts of Nb(Cp)* and Si*, DFT's layers rebuild the face or react, so their saturation is unsure, and a real face may go on reacting.", "rev-vdW-DF2": 0.0, "r²SCAN+rVV10": 0.0, "optB88-vdW": 0.0, "RPBE": 0.0}, {"member": "NbI5", "note": "With shared crowding, 0 K. NbI4 leaves as fast as its vapour pressure in the model allows at 75 to 150 °C in rev-vdW-DF2; 75 to 125 °C in r²SCAN+rVV10; 125 to 200 °C in optB88-vdW. That rate is an upper bound, and the pressure can be several powers of ten off, so any etching, onset or end of growth there is unsure. In rev-vdW-DF2 NbI5's dose is over 10,000 times its vapour pressure at 50 to 75 °C, so it would probably just condense there. The model doesn't let it, so any growth there may be false. At 75 °C in r²SCAN+rVV10, where no growth is given, Nb starts to deposit within 200 more cycles, though perhaps not as the pure film. A functional was run so long at one temperature at most, so growth may start late at others too. In rev-vdW-DF2 at 150 to 400 °C a dose converts or removes nearly all of the main solid in the one layer within reach, so with a deeper reach it might go on. Near or below the simulated amounts of H*, I* and Si*, DFT's layers rebuild the face or react, so their saturation is unsure, and a real face may go on reacting.", "r²SCAN+rVV10": 0.0, "RPBE": 0.0}]}]}